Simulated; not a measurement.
{"material": "Pnma GeS(001) on Cm AlGa₃N₄(010) [wurtzite (11-20)]", "family": "junctions of semiconductors and insulators", "design": {"substrate": "AlGa3N4", "film": "GeS", "fit": 1}, "method": "One abrupt interface between two stoichiometric slabs in vacuum, at 0 K, with the film strained to the substrate. Indices are on the axes of each space group's standard setting. Each crystal was relaxed beforehand in r²SCAN+rVV10 in VASP. The learned potential PET-MAD ranked its faces and endings, and with D3 chose the arrangement, and but for magnetic metals and some other magnets set the film's thinning and inner displacements and each slab's far face, which DFT holds as they are. r²SCAN+rVV10 in our DFT code (PAW, 480 eV, dipole correction) relaxed up to 6 Å on each side of the interface, and the same atoms of each slab alone, for up to three pairs of endings. The values are those of the pair with the highest work of separation less the cost of its two cuts, which is the potential's less what the bare slabs gain in DFT. Band edges are those of the unstrained bulk crystals in HSE06, plus any spin–orbit shift from r²SCAN in VASP, lined up by the atoms' potentials in each slab's middle, and followed to the interface along any field there.", "check_against_measurements": {"summary": "The valence offsets were compared with published measurements on 103 pairs, whatever face was measured, and the conduction offsets on 40, many of them derived from measured gaps. They were 0.91 and 0.93 eV off (root mean square). Half of the valence offsets were within 0.38 eV, but 19 missed by over 1 eV, and the worst by 3.9 eV. Sorted afterwards, those with a face that is said to be made neutral by a partly filled plane, or with a warning of a field, did no better than predicting no change, and those with a gap of over 6 eV were about 1.2 eV off. The work and the dipole are unchecked. About a fifth of the library was added after this comparison: most of its magnets, ordered alloys and semimetals, every crystal of over 24 atoms, and those with Pr, Nd or a noble gas.", "properties": {"valence offset": {"bar": "missed, with a mean error in a change of 0.92 eV, against a bar of 0.35 and 1.76 for predicting no change", "least_change_taken_as_resolved": "0.95 eV"}, "conduction offset": {"bar": "missed, with a mean error in a change of 0.70 eV, against a bar of 0.35 and 1.42 for predicting no change", "least_change_taken_as_resolved": "0.95 eV"}}}, "known_limit": "Our DFT code often warns that a k-mesh, which is shifted off Γ, lacks the crystal's symmetry. For 107 bulk crystals with that warning, the HSE06 gaps were within 0.1 eV of VASP's. Its effect on the slabs is untested.", "warnings": ["AlGa₃N₄ is a small ordered cell, which stands for a crystal whose mixed atoms are usually disordered. Its gap and band edges may differ from a random one's by a few tenths of an eV.", "Nothing tests how far the two crystals would react in time, or whether this interface could be grown. Other faces, endings or oxygen contents can give very different values."], "caution": "Some of these results are doubtful; see the notes after them.", "substrate": {"formula": "AlGa3N4", "space_group": "Cm", "lattice_lengths_A": [11.642, 3.161, 5.475], "face": "(010)", "cells_in_the_ending": 1, "outer_planes_before_relaxing": "AlGa₃N₄, AlGa₃N₄ at 1.6 Å", "on_the_relaxed_bare_face": "each element's outermost atom lies at a depth of 0.0 Å for N, 0.2 Å for Ga and 0.3 Å for Al", "hse06_gap_eV": 3.73, "r2scan_rvv10_gap_without_spin_orbit_coupling_eV": 2.87, "spin_orbit_coupling_included": true, "bare_ionisation_energy_eV": 6.68, "bare_electron_affinity_eV": 2.95}, "film": {"formula": "GeS", "space_group": "Pnma", "lattice_lengths_A": [10.519, 3.602, 4.409], "face": "(001)", "cells_in_the_ending": 1, "outer_planes_before_relaxing": "Ge, S₂ at 1.6 Å, Ge at 2.2 Å", "on_the_relaxed_bare_face": "each element's outermost atom lies at a depth of 0.0 Å for Ge and 1.2 Å for S", "note": "The lattice lengths are the unstrained crystal's, and the bare levels the strained film's.", "hse06_gap_eV": 1.69, "r2scan_rvv10_gap_without_spin_orbit_coupling_eV": 1.3, "spin_orbit_coupling_included": true, "bare_ionisation_energy_eV": 5.1, "bare_electron_affinity_eV": 3.41}, "fit": "3 cells of GeS(001) on 2 of AlGa₃N₄(010), with [100] along [101], in 112.5 Å² and 312 atoms; the film is strained by +1.3% and −2.3% in the plane and −0.1% along its normal", "values": {"valence_offset_eV": 1.18, "conduction_offset_eV": -0.86, "work_of_separation_J_per_m2": 0.64, "shortest_distance_across_A": 1.92, "interface_dipole_eV": -0.4, "alignment": "straddling (type I), with the lower conduction edge in GeS and the higher valence edge in GeS"}, "standard_errors": {}, "definitions": {"valence_offset_eV": "The film's valence edge less the substrate's.", "conduction_offset_eV": "The film's conduction edge less the substrate's.", "work_of_separation_J_per_m2": "The energy to part the interface into two relaxed slabs, with the film still strained.", "shortest_distance_across_A": "The shortest distance between an atom of the substrate and one of the film.", "interface_dipole_eV": "How far joining raises the film's levels against the substrate's, from where a common vacuum level puts them."}, "search": ["the learned potential PET-MAD, with D3's dispersion, relaxed 32 placings, and has a work of separation of 0.59 J/m² for this one", "AlGa₃N₄ ends, before relaxing and in one cell of its face, in AlGa₃N₄, AlGa₃N₄ at 1.6 Å", "GeS ends, before relaxing and in one cell of its face, in Ge, S₂ at 1.6 Å, Ge at 2.2 Å", "AlGa₃N₄'s indices are on its ordered cell's axes, and its (010) is the (11-20) face of its parent wurtzite"], "other_endings": [], "bonding": "shortest distance across 1.92 Å (Ge–N, the film's atom first); contacts within 1.17 times their covalent radii and 0.7 Å of both atoms' shortest: Ge–N 1.8 per nm² at 1.92–1.95 Å, Ge–Ga 1.8 per nm² at 2.38–2.58 Å, S–Ga 0.9 per nm² at 2.47 Å, Ge–Al 0.9 per nm² at 2.57 Å", "structure": {"cell_A": [[0.001, 10.274, 0.0], [-10.951, 0.0, 0.0], [0.0, 0.0, 56.0]], "symbols": "Ga Ga Ga Al N N N N Ga Ga Ga Al N N N N Ga Ga Ga Al N N N N Ga Ga Ga Al N N N N Ga Ga Ga Al N N N N Ga Ga Ga Al N N N N Ga Ga Ga Al N N N N Ga Ga Ga Al N N N N Ga Ga Ga Al N N N N Ga Ga Ga Al N N N N Ga Ga Ga Al N N N N Ga Ga Ga Al N N N N Ga Ga Ga Al N N N N Ga Ga Ga Al N N N N Ga Ga Ga Al N N N N Ga Ga Ga Al N N N N Ga Ga Ga Al N N N N Ga Ga Ga Al N N N N Ga Ga Ga Al N N N N Ga Ga Ga Al N N N N Ga Ga Ga Al N N N N Ga Ga Ga Al N N N N Ga Ga Ga Al N N N N Ga Ga Ga Al N N N N Ge S S Ge Ge S S Ge Ge S S Ge Ge S S Ge Ge S S Ge Ge S S Ge Ge S S Ge Ge S S Ge Ge S S Ge Ge S S Ge Ge S S Ge Ge S S Ge Ge S S Ge Ge S S Ge Ge S S Ge Ge S S Ge Ge S S Ge Ge S S Ge Ge S S Ge Ge S S Ge Ge S S Ge Ge S S Ge Ge S S Ge Ge S S Ge Ge S S Ge Ge S S Ge Ge S S Ge Ge S S Ge Ge S S Ge Ge S S Ge", "substrate_atoms": 192, "positions_from_the_learned_potential_A": [[-2.94, 5.03, 7.5], [-4.39, 2.45, 7.51], [-2.92, 10.17, 7.5], [-4.38, 7.61, 7.53], [-2.72, 3.22, 7.36], [-4.6, 0.65, 7.25], [-2.76, 8.36, 7.3], [-4.57, 5.85, 7.29], [-0.03, 0.0, 8.82], [-1.81, 7.72, 8.83], [-5.49, 5.15, 8.82], [-1.81, 2.59, 8.85], [-5.44, 8.32, 8.88], [-1.83, 5.78, 8.86], [-0.04, 3.2, 8.87], [-1.83, 0.69, 8.86], [-2.74, 5.14, 10.47], [-4.56, 2.58, 10.48], [-2.74, 0.01, 10.47], [-4.55, 7.72, 10.47], [-2.69, 3.17, 10.46], [-4.58, 0.63, 10.44], [-2.76, 8.34, 10.45], [-4.57, 5.81, 10.44], [0.0, 10.27, 12.03], [-1.82, 7.72, 12.03], [-5.47, 5.16, 12.03], [-1.82, 2.59, 12.03], [-5.43, 8.31, 12.03], [-1.82, 5.77, 12.03], [-0.03, 3.21, 12.03], [-1.82, 0.69, 12.03], [-2.74, 5.14, 13.61], [-4.56, 2.58, 13.61], [-2.73, 0.02, 13.61], [-4.56, 7.72, 13.61], [-2.7, 3.17, 13.61], [-4.56, 0.64, 13.61], [-2.77, 8.34, 13.61], [-4.55, 5.83, 13.61], [0.0, 10.27, 15.19], [-1.82, 7.72, 15.19], [-5.47, 5.16, 15.19], [-1.82, 2.59, 15.19], [-5.43, 8.31, 15.19], [-1.82, 5.77, 15.19], [-0.03, 3.21, 15.19], [-1.82, 0.69, 15.19], [-2.74, 5.14, 16.77], [-4.56, 2.58, 16.77], [-2.73, 0.02, 16.77], [-4.56, 7.72, 16.77], [-2.7, 3.17, 16.77], [-4.56, 0.64, 16.77], [-2.77, 8.34, 16.77], [-4.55, 5.83, 16.77], [0.0, 10.27, 18.35], [-1.82, 7.72, 18.35], [-5.47, 5.16, 18.35], [-1.82, 2.59, 18.35], [-5.43, 8.31, 18.35], [-1.82, 5.77, 18.35], [-0.03, 3.21, 18.35], [-1.82, 0.69, 18.35], [-2.74, 5.14, 19.95], [-4.55, 2.58, 19.93], [-2.73, 0.01, 19.94], [-4.55, 7.73, 19.93], [-2.7, 3.18, 19.93], [-4.56, 0.64, 19.93], [-2.77, 8.33, 19.96], [-4.55, 5.83, 19.93], [-0.02, 0.0, 21.49], [-1.83, 7.73, 21.56], [-5.45, 5.15, 21.49], [-1.83, 2.57, 21.5], [-5.42, 8.32, 21.51], [-1.84, 5.78, 21.56], [-0.04, 3.19, 21.49], [-1.84, 0.67, 21.54], [-2.74, 5.13, 23.15], [-4.55, 2.6, 23.14], [-2.74, 0.0, 23.18], [-4.56, 7.73, 23.13], [-2.7, 3.19, 23.08], [-4.55, 0.66, 23.11], [-2.77, 8.3, 23.21], [-4.56, 5.84, 23.1], [-0.19, 10.15, 24.46], [-1.74, 7.67, 24.78], [-5.6, 5.12, 24.53], [-1.68, 2.5, 24.52], [-5.5, 8.37, 24.59], [-1.79, 5.72, 24.84], [-0.0, 3.22, 24.62], [-1.81, 0.71, 24.69], [-8.41, 5.03, 7.5], [-9.87, 2.45, 7.51], [-8.39, 10.17, 7.5], [-9.86, 7.61, 7.53], [-8.2, 3.22, 7.36], [-10.07, 0.65, 7.25], [-8.24, 8.36, 7.3], [-10.05, 5.85, 7.29], [-5.5, 0.0, 8.82], [-7.28, 7.72, 8.83], [-0.01, 5.15, 8.82], [-7.29, 2.59, 8.85], [-10.91, 8.32, 8.88], [-7.3, 5.78, 8.86], [-5.52, 3.2, 8.87], [-7.3, 0.69, 8.86], [-8.22, 5.14, 10.47], [-10.03, 2.58, 10.48], [-8.21, 0.01, 10.47], [-10.03, 7.72, 10.47], [-8.17, 3.17, 10.46], [-10.05, 0.63, 10.44], [-8.24, 8.34, 10.45], [-10.04, 5.81, 10.44], [-5.47, 10.27, 12.03], [-7.3, 7.72, 12.03], [-10.94, 5.16, 12.03], [-7.3, 2.59, 12.03], [-10.91, 8.31, 12.03], [-7.3, 5.77, 12.03], [-5.51, 3.21, 12.03], [-7.29, 0.69, 12.03], [-8.21, 5.14, 13.61], [-10.04, 2.58, 13.61], [-8.2, 0.02, 13.61], [-10.03, 7.72, 13.61], [-8.17, 3.17, 13.61], [-10.04, 0.64, 13.61], [-8.25, 8.34, 13.61], [-10.03, 5.83, 13.61], [-5.47, 10.27, 15.19], [-7.3, 7.72, 15.19], [-10.94, 5.16, 15.19], [-7.3, 2.59, 15.19], [-10.91, 8.31, 15.19], [-7.3, 5.77, 15.19], [-5.51, 3.21, 15.19], [-7.29, 0.69, 15.19], [-8.21, 5.14, 16.77], [-10.04, 2.58, 16.77], [-8.2, 0.02, 16.77], [-10.03, 7.72, 16.77], [-8.17, 3.17, 16.77], [-10.04, 0.64, 16.77], [-8.25, 8.34, 16.77], [-10.03, 5.83, 16.77], [-5.47, 10.27, 18.35], [-7.3, 7.72, 18.35], [-10.94, 5.16, 18.35], [-7.3, 2.59, 18.35], [-10.91, 8.31, 18.35], [-7.3, 5.77, 18.35], [-5.51, 3.21, 18.35], [-7.29, 0.69, 18.35], [-8.22, 5.14, 19.91], [-10.04, 2.58, 19.92], [-8.2, 0.02, 19.93], [-10.04, 7.72, 19.93], [-8.18, 3.18, 19.92], [-10.03, 0.64, 19.93], [-8.25, 8.34, 19.93], [-10.04, 5.82, 19.93], [-5.47, 0.01, 21.5], [-7.28, 7.75, 21.5], [-0.02, 5.14, 21.49], [-7.29, 2.58, 21.47], [-10.92, 8.32, 21.48], [-7.28, 5.8, 21.48], [-5.5, 3.2, 21.51], [-7.29, 0.69, 21.51], [-8.26, 5.15, 22.98], [-10.05, 2.58, 23.1], [-8.24, 0.04, 23.12], [-10.06, 7.74, 23.07], [-8.19, 3.2, 23.04], [-10.05, 0.64, 23.09], [-8.28, 8.37, 23.07], [-10.05, 5.85, 23.04], [-5.66, 10.2, 24.47], [-7.26, 7.79, 24.58], [-10.84, 5.07, 24.61], [-7.14, 2.49, 24.39], [-10.95, 8.32, 24.58], [-7.42, 5.86, 24.57], [-5.55, 3.26, 24.63], [-7.32, 0.73, 24.66], [-2.03, 0.62, 48.75], [-0.2, 9.9, 47.5], [-2.03, 2.66, 47.44], [-0.21, 7.47, 46.97], [-0.21, 2.3, 45.87], [-2.04, 7.79, 45.41], [-0.21, 4.65, 45.26], [-2.03, 10.15, 44.68], [-2.03, 4.96, 43.68], [-0.21, 9.8, 43.11], [-2.03, 2.62, 42.97], [-0.21, 7.46, 42.43], [-0.21, 2.32, 41.39], [-2.04, 7.76, 40.85], [-0.21, 4.67, 40.77], [-2.04, 10.11, 40.23], [-2.03, 4.97, 39.19], [-0.21, 9.81, 38.65], [-2.03, 2.62, 38.56], [-0.21, 7.46, 38.03], [-0.21, 2.32, 36.99], [-2.04, 7.76, 36.45], [-0.21, 4.67, 36.36], [-2.04, 10.11, 35.83], [-2.03, 4.97, 34.78], [-0.21, 9.81, 34.24], [-2.03, 2.62, 34.16], [-0.21, 7.46, 33.62], [-0.21, 2.32, 32.58], [-2.04, 7.77, 32.06], [-0.18, 4.63, 31.92], [-2.0, 10.14, 31.39], [-2.0, 4.93, 30.3], [-0.24, 9.77, 29.74], [-2.06, 2.56, 29.72], [-0.15, 7.79, 28.27], [-0.24, 2.42, 28.03], [-2.1, 8.37, 27.16], [-0.4, 4.77, 27.67], [-2.13, 4.38, 26.2], [-5.68, 0.62, 48.75], [-3.85, 9.9, 47.5], [-5.68, 2.66, 47.44], [-3.86, 7.47, 46.97], [-3.86, 2.3, 45.87], [-5.69, 7.79, 45.41], [-3.86, 4.65, 45.26], [-5.68, 10.15, 44.68], [-5.68, 4.96, 43.68], [-3.86, 9.8, 43.11], [-5.68, 2.62, 42.97], [-3.86, 7.46, 42.43], [-3.86, 2.32, 41.39], [-5.69, 7.76, 40.85], [-3.86, 4.67, 40.77], [-5.69, 10.11, 40.23], [-5.68, 4.97, 39.19], [-3.86, 9.81, 38.65], [-5.68, 2.62, 38.56], [-3.86, 7.46, 38.03], [-3.86, 2.32, 36.99], [-5.69, 7.76, 36.45], [-3.86, 4.67, 36.36], [-5.69, 10.11, 35.83], [-5.68, 4.97, 34.78], [-3.86, 9.81, 34.24], [-5.68, 2.62, 34.16], [-3.86, 7.46, 33.62], [-3.86, 2.32, 32.58], [-5.69, 7.76, 32.0], [-3.87, 4.65, 31.94], [-5.72, 10.1, 31.37], [-5.69, 4.98, 30.42], [-3.83, 9.9, 29.83], [-5.73, 2.6, 29.75], [-3.48, 7.63, 29.09], [-3.92, 2.25, 28.18], [-5.45, 7.88, 27.76], [-3.76, 4.78, 27.92], [-5.42, 5.79, 26.81], [-9.33, 0.62, 48.75], [-7.5, 9.9, 47.5], [-9.33, 2.66, 47.44], [-7.51, 7.47, 46.97], [-7.51, 2.3, 45.87], [-9.34, 7.79, 45.41], [-7.51, 4.65, 45.26], [-9.33, 10.15, 44.68], [-9.33, 4.96, 43.68], [-7.51, 9.8, 43.11], [-9.33, 2.62, 42.97], [-7.51, 7.46, 42.43], [-7.51, 2.32, 41.39], [-9.34, 7.76, 40.85], [-7.51, 4.67, 40.77], [-9.34, 10.11, 40.23], [-9.33, 4.97, 39.19], [-7.51, 9.81, 38.65], [-9.33, 2.62, 38.56], [-7.51, 7.46, 38.03], [-7.51, 2.32, 36.99], [-9.34, 7.76, 36.45], [-7.51, 4.67, 36.36], [-9.34, 10.11, 35.83], [-9.33, 4.97, 34.78], [-7.51, 9.81, 34.24], [-9.33, 2.62, 34.16], [-7.51, 7.46, 33.62], [-7.51, 2.32, 32.58], [-9.33, 7.75, 32.02], [-7.54, 4.67, 31.93], [-9.38, 10.07, 31.29], [-9.35, 4.99, 30.32], [-7.53, 9.85, 29.68], [-9.35, 2.64, 29.64], [-7.53, 7.54, 28.9], [-7.51, 2.13, 28.19], [-8.57, 7.94, 26.7], [-7.37, 4.73, 27.59], [-8.73, 5.69, 25.95]], "relaxed_positions_A": [[-2.94, 5.03, 7.5], [-4.39, 2.45, 7.51], [-2.92, 10.17, 7.5], [-4.38, 7.61, 7.53], [-2.72, 3.22, 7.36], [-4.6, 0.65, 7.25], [-2.76, 8.36, 7.3], [-4.57, 5.85, 7.29], [-0.03, 0.0, 8.82], [-1.81, 7.72, 8.83], [-5.49, 5.15, 8.82], [-1.81, 2.59, 8.85], [-5.44, 8.32, 8.88], [-1.83, 5.78, 8.86], [-0.04, 3.2, 8.87], [-1.83, 0.69, 8.86], [-2.74, 5.14, 10.47], [-4.56, 2.58, 10.48], [-2.74, 0.01, 10.47], [-4.55, 7.72, 10.47], [-2.69, 3.17, 10.46], [-4.58, 0.63, 10.44], [-2.76, 8.34, 10.45], [-4.57, 5.81, 10.44], [0.0, 10.27, 12.03], [-1.82, 7.72, 12.03], [-5.47, 5.16, 12.03], [-1.82, 2.59, 12.03], [-5.43, 8.31, 12.03], [-1.82, 5.77, 12.03], [-0.03, 3.21, 12.03], [-1.82, 0.69, 12.03], [-2.74, 5.14, 13.61], [-4.56, 2.58, 13.61], [-2.73, 0.02, 13.61], [-4.56, 7.72, 13.61], [-2.7, 3.17, 13.61], [-4.56, 0.64, 13.61], [-2.77, 8.34, 13.61], [-4.55, 5.83, 13.61], [0.0, 10.27, 15.19], [-1.82, 7.72, 15.19], [-5.47, 5.16, 15.19], [-1.82, 2.59, 15.19], [-5.43, 8.31, 15.19], [-1.82, 5.77, 15.19], [-0.03, 3.21, 15.19], [-1.82, 0.69, 15.19], [-2.74, 5.14, 16.77], [-4.56, 2.58, 16.77], [-2.73, 0.02, 16.77], [-4.56, 7.72, 16.77], [-2.7, 3.17, 16.77], [-4.56, 0.64, 16.77], [-2.77, 8.34, 16.77], [-4.55, 5.83, 16.77], [0.0, 10.27, 18.35], [-1.82, 7.72, 18.35], [-5.47, 5.16, 18.35], [-1.82, 2.59, 18.35], [-5.43, 8.31, 18.35], [-1.82, 5.77, 18.35], [-0.03, 3.21, 18.35], [-1.82, 0.69, 18.35], [-2.74, 5.14, 19.95], [-4.56, 2.58, 19.93], [-2.73, 0.01, 19.94], [-4.55, 7.73, 19.94], [-2.7, 3.18, 19.93], [-4.56, 0.64, 19.93], [-2.76, 8.33, 19.96], [-4.55, 5.82, 19.93], [-0.02, -0.0, 21.49], [-1.84, 7.73, 21.57], [-5.45, 5.15, 21.5], [-1.83, 2.57, 21.51], [-5.42, 8.32, 21.51], [-1.85, 5.78, 21.57], [-0.04, 3.19, 21.49], [-1.84, 0.66, 21.54], [-2.74, 5.13, 23.17], [-4.55, 2.6, 23.14], [-2.74, -0.0, 23.19], [-4.56, 7.73, 23.14], [-2.7, 3.19, 23.1], [-4.55, 0.66, 23.12], [-2.77, 8.3, 23.23], [-4.56, 5.83, 23.12], [-0.18, 10.15, 24.48], [-1.73, 7.66, 24.81], [-5.61, 5.11, 24.55], [-1.68, 2.5, 24.56], [-5.53, 8.38, 24.58], [-1.78, 5.71, 24.85], [-0.0, 3.21, 24.61], [-1.81, 0.71, 24.69], [-8.41, 5.03, 7.5], [-9.87, 2.45, 7.51], [-8.39, 10.17, 7.5], [-9.86, 7.61, 7.53], [-8.2, 3.22, 7.36], [-10.07, 0.65, 7.25], [-8.24, 8.36, 7.3], [-10.05, 5.85, 7.29], [-5.5, 0.0, 8.82], [-7.28, 7.72, 8.83], [-0.01, 5.15, 8.82], [-7.29, 2.59, 8.85], [-10.91, 8.32, 8.88], [-7.3, 5.78, 8.86], [-5.52, 3.2, 8.87], [-7.3, 0.69, 8.86], [-8.22, 5.14, 10.47], [-10.03, 2.58, 10.48], [-8.21, 0.01, 10.47], [-10.03, 7.72, 10.47], [-8.17, 3.17, 10.46], [-10.05, 0.63, 10.44], [-8.24, 8.34, 10.45], [-10.04, 5.81, 10.44], [-5.47, 10.27, 12.03], [-7.3, 7.72, 12.03], [-10.94, 5.16, 12.03], [-7.3, 2.59, 12.03], [-10.91, 8.31, 12.03], [-7.3, 5.77, 12.03], [-5.51, 3.21, 12.03], [-7.29, 0.69, 12.03], [-8.21, 5.14, 13.61], [-10.04, 2.58, 13.61], [-8.2, 0.02, 13.61], [-10.03, 7.72, 13.61], [-8.17, 3.17, 13.61], [-10.04, 0.64, 13.61], [-8.25, 8.34, 13.61], [-10.03, 5.83, 13.61], [-5.47, 10.27, 15.19], [-7.3, 7.72, 15.19], [-10.94, 5.16, 15.19], [-7.3, 2.59, 15.19], [-10.91, 8.31, 15.19], [-7.3, 5.77, 15.19], [-5.51, 3.21, 15.19], [-7.29, 0.69, 15.19], [-8.21, 5.14, 16.77], [-10.04, 2.58, 16.77], [-8.2, 0.02, 16.77], [-10.03, 7.72, 16.77], [-8.17, 3.17, 16.77], [-10.04, 0.64, 16.77], [-8.25, 8.34, 16.77], [-10.03, 5.83, 16.77], [-5.47, 10.27, 18.35], [-7.3, 7.72, 18.35], [-10.94, 5.16, 18.35], [-7.3, 2.59, 18.35], [-10.91, 8.31, 18.35], [-7.3, 5.77, 18.35], [-5.51, 3.21, 18.35], [-7.29, 0.69, 18.35], [-8.22, 5.14, 19.92], [-10.04, 2.58, 19.93], [-8.2, 0.02, 19.93], [-10.04, 7.72, 19.93], [-8.18, 3.18, 19.92], [-10.04, 0.64, 19.93], [-8.25, 8.34, 19.93], [-10.04, 5.82, 19.93], [-5.47, 0.0, 21.51], [-7.28, 7.74, 21.5], [-0.03, 5.14, 21.48], [-7.29, 2.59, 21.47], [-10.93, 8.32, 21.48], [-7.28, 5.79, 21.49], [-5.5, 3.2, 21.51], [-7.29, 0.69, 21.51], [-8.26, 5.15, 23.0], [-10.05, 2.57, 23.1], [-8.24, 0.04, 23.11], [-10.07, 7.74, 23.07], [-8.2, 3.2, 23.05], [-10.04, 0.64, 23.09], [-8.29, 8.37, 23.05], [-10.06, 5.84, 23.03], [-5.66, 10.2, 24.49], [-7.28, 7.79, 24.55], [-10.83, 5.06, 24.61], [-7.15, 2.48, 24.41], [-10.95, 8.32, 24.57], [-7.44, 5.87, 24.6], [-5.55, 3.26, 24.63], [-7.33, 0.72, 24.66], [-1.98, 0.66, 48.66], [-0.16, 9.94, 47.41], [-1.99, 2.7, 47.35], [-0.17, 7.51, 46.88], [-0.16, 2.34, 45.78], [-1.99, 7.83, 45.32], [-0.16, 4.69, 45.17], [-1.99, 10.18, 44.59], [-1.98, 5.0, 43.59], [-0.16, 9.84, 43.02], [-1.98, 2.66, 42.88], [-0.16, 7.5, 42.34], [-0.16, 2.36, 41.3], [-1.99, 7.8, 40.76], [-0.16, 4.71, 40.68], [-1.99, 10.15, 40.14], [-1.98, 5.01, 39.1], [-0.16, 9.85, 38.56], [-1.98, 2.66, 38.47], [-0.16, 7.5, 37.94], [-0.16, 2.36, 36.89], [-1.99, 7.8, 36.36], [-0.16, 4.71, 36.27], [-1.99, 10.15, 35.73], [-1.98, 5.01, 34.69], [-0.16, 9.85, 34.15], [-1.98, 2.66, 34.07], [-0.16, 7.5, 33.53], [-0.16, 2.36, 32.49], [-1.98, 7.81, 31.97], [-0.13, 4.7, 31.89], [-1.92, 10.17, 31.29], [-1.95, 5.02, 30.28], [-0.15, 9.81, 29.65], [-2.02, 2.6, 29.76], [-0.13, 7.67, 28.38], [-0.21, 2.42, 28.06], [-2.03, 8.38, 27.16], [-0.37, 4.77, 27.7], [-2.12, 4.39, 26.24], [-5.63, 0.66, 48.66], [-3.81, 9.94, 47.41], [-5.64, 2.7, 47.35], [-3.82, 7.51, 46.88], [-3.81, 2.34, 45.78], [-5.64, 7.83, 45.32], [-3.81, 4.69, 45.17], [-5.64, 10.18, 44.59], [-5.63, 5.0, 43.59], [-3.81, 9.84, 43.02], [-5.63, 2.66, 42.88], [-3.82, 7.5, 42.34], [-3.81, 2.36, 41.3], [-5.64, 7.8, 40.76], [-3.81, 4.71, 40.68], [-5.64, 10.15, 40.14], [-5.63, 5.01, 39.1], [-3.82, 9.85, 38.56], [-5.63, 2.66, 38.47], [-3.82, 7.5, 37.94], [-3.81, 2.36, 36.89], [-5.64, 7.8, 36.36], [-3.81, 4.71, 36.27], [-5.64, 10.15, 35.73], [-5.63, 5.01, 34.69], [-3.82, 9.85, 34.15], [-5.63, 2.66, 34.07], [-3.82, 7.5, 33.53], [-3.81, 2.36, 32.49], [-5.64, 7.8, 31.92], [-3.82, 4.71, 31.91], [-5.64, 10.15, 31.33], [-5.65, 5.05, 30.39], [-3.79, 9.95, 29.74], [-5.68, 2.63, 29.8], [-3.49, 7.66, 29.04], [-3.88, 2.27, 28.23], [-5.46, 7.9, 27.7], [-3.71, 4.84, 27.96], [-5.41, 5.78, 26.83], [-9.28, 0.66, 48.66], [-7.46, 9.94, 47.41], [-9.29, 2.7, 47.35], [-7.47, 7.51, 46.88], [-7.46, 2.34, 45.78], [-9.29, 7.83, 45.32], [-7.46, 4.69, 45.17], [-9.29, 10.18, 44.59], [-9.28, 5.0, 43.59], [-7.46, 9.84, 43.02], [-9.28, 2.66, 42.88], [-7.47, 7.5, 42.34], [-7.46, 2.36, 41.3], [-9.29, 7.8, 40.76], [-7.46, 4.71, 40.68], [-9.29, 10.15, 40.14], [-9.29, 5.01, 39.1], [-7.47, 9.85, 38.56], [-9.28, 2.66, 38.47], [-7.47, 7.5, 37.94], [-7.46, 2.36, 36.89], [-9.29, 7.8, 36.36], [-7.46, 4.71, 36.27], [-9.29, 10.15, 35.73], [-9.29, 5.01, 34.69], [-7.47, 9.85, 34.15], [-9.28, 2.66, 34.07], [-7.47, 7.5, 33.53], [-7.46, 2.36, 32.49], [-9.29, 7.8, 31.94], [-7.5, 4.73, 31.9], [-9.34, 10.13, 31.26], [-9.3, 5.04, 30.28], [-7.48, 9.9, 29.66], [-9.33, 2.65, 29.68], [-7.49, 7.54, 28.94], [-7.47, 2.06, 28.28], [-8.72, 7.93, 26.84], [-7.36, 4.78, 27.64], [-8.75, 5.69, 26.0]], "largest_force_eV_per_A": 0.106}, "notes_on_the_results": {"warnings": ["The joined cell has rearranged, moving an atom of Ge in GeS by 1.2 Å, and another search could end elsewhere."]}, "run_times": ["structure search with the learned potential PET-MAD and D3 (312 atoms): 853 s on 16 vCPUs (AMD EPYC).", "r²SCAN+rVV10 potentials and edges of a bulk crystal in our DFT code, 2 runs (8 atoms): 6 to 8 s each on 16 vCPUs (Intel Xeon).", "HSE06 band edges of a bulk crystal in our DFT code, 2 runs (8 atoms): 6 to 14 s each on 16 vCPUs (AMD EPYC, Intel Xeon).", "r²SCAN+rVV10 relaxation of a slab in our DFT code, 3 runs (120 to 312 atoms): 127 to 1,521 s each on 16 vCPUs (AMD EPYC).", "r²SCAN+rVV10 single point of a slab in our DFT code, 3 runs (120 to 312 atoms): 67 to 429 s each on 16 vCPUs (AMD EPYC, Intel Xeon)."]}